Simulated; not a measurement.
{"series": "P at the grain boundaries of Cu (fcc)", "what_changes": "the boundary", "about": "These values are gathered from the members' own records, and the series may have further members that aren't given here. A pair of members is compared in the methods that have both. The methods disagree on it if two put it in opposite orders, each by more than any stated margin, and it's otherwise too close to tell if one is within that margin. Signs are counted likewise. A percentage is null where the mean size is within the margin. Agreement between methods doesn't show that they're right.", "quantities": [{"quantity": "segregation energy, in eV: the guest's lowest form at the boundary less its lowest in the bulk, so negative where it's bound", "methods_and_checks": ["r²SCAN relaxations, from a learned potential's search, with the other methods as single points on those structures, scaled to their own lattices. They're at 0 K, with one guest in a small periodic cell. In our tests on 14 cases in metals, twice the area moved the lowest segregation energy by 0.04 eV on average (6% of the mean size, and at most 0.20 eV), and the change in the work of separation by 0.05 eV on average (5% of the mean size, and at most 0.39 eV). Harder searches on other potentials found a form over 0.05 eV lower, in the bulk or at the boundary, in none of 40 random cases, and on the faces in 1 of 40. This sort missed its lab check, of segregation energies in metals. Differences between guests' enthalpies in one metal were off by 0.43 eV, or 139% of their measured size. The median of three of our higher-energy boundaries stood for a polycrystal. Ours is the lowest site's energy at 0 K, while a measurement is made hot, and averages over many sites."], "members": [{"member": "Σ3 (111)[1-10] symmetric tilt boundary", "r²SCAN": -0.03, "PBEsol": -0.03, "RPBE": -0.02}, {"member": "Σ11 (113)[1-10] symmetric tilt boundary", "r²SCAN": -0.25, "PBEsol": -0.23, "RPBE": -0.2}, {"member": "Σ3 (112)[1-10] symmetric tilt boundary", "r²SCAN": -0.35, "PBEsol": -0.33, "RPBE": -0.3}, {"member": "Σ9 (114)[1-10] symmetric tilt boundary", "r²SCAN": -0.38, "PBEsol": -0.37, "RPBE": -0.32}, {"member": "Σ9 (111)/(-1-15)[1-10] asymmetric tilt boundary", "r²SCAN": -0.5, "PBEsol": -0.47, "RPBE": -0.44}, {"member": "Σ27 (115)[1-10] symmetric tilt boundary", "r²SCAN": -0.28, "PBEsol": -0.28, "RPBE": -0.23}, {"member": "Σ11 (332)[1-10] symmetric tilt boundary", "r²SCAN": -0.57, "PBEsol": -0.54, "RPBE": -0.51}, {"member": "Σ5 (001) twist boundary", "r²SCAN": -0.5, "PBEsol": -0.47, "RPBE": -0.44}, {"member": "Σ13 (320)[001] symmetric tilt boundary", "r²SCAN": -0.8, "PBEsol": -0.77, "RPBE": -0.73}, {"member": "Σ9 (221)[1-10] symmetric tilt boundary", "r²SCAN": -0.61, "PBEsol": -0.58, "RPBE": -0.51}, {"member": "Σ19 (331)[1-10] symmetric tilt boundary", "note": "In RPBE, at the boundary, there's no value. Another form or spin state lies over 0.05 eV below r²SCAN's lowest there, in that method.", "r²SCAN": -0.53, "PBEsol": -0.5}, {"member": "Σ13 (431)[-111] symmetric tilt boundary", "r²SCAN": -0.87, "PBEsol": -0.83, "RPBE": -0.77}, {"member": "Σ13 (510)[001] symmetric tilt boundary", "r²SCAN": -0.81, "PBEsol": -0.74, "RPBE": -0.69}, {"member": "Σ7 (321)[-111] symmetric tilt boundary", "r²SCAN": -0.9, "PBEsol": -0.85, "RPBE": -0.79}, {"member": "Σ5 (310)[001] symmetric tilt boundary", "r²SCAN": -0.76, "PBEsol": -0.71, "RPBE": -0.65}, {"member": "Σ17 (410)[001] symmetric tilt boundary", "r²SCAN": -0.79, "PBEsol": -0.72, "RPBE": -0.67}, {"member": "Σ5 (210)[001] symmetric tilt boundary", "r²SCAN": -0.9, "PBEsol": -0.86, "RPBE": -0.79}], "agreement": {"margin": 0.05, "all methods": {"on_each_member's_sign": {"agree": 16, "disagree": 0, "too_close_to_tell": 1}, "on_each_pair's_order": {"agree": 118, "disagree": 0, "too_close_to_tell": 18}}, "PBEsol against r²SCAN": {"on_each_member's_sign": {"agree": 16, "disagree": 0, "too_close_to_tell": 1}, "on_each_pair's_order": {"agree": 119, "disagree": 0, "too_close_to_tell": 17}, "mean_difference": 0.0324, "mean_absolute_difference_as_percent_of_the_mean_size": 5.6, "mean_absolute_difference_in_changes_between_members_as_percent_of_their_mean_size": 7.6}, "RPBE against r²SCAN": {"on_each_member's_sign": {"agree": 15, "disagree": 0, "too_close_to_tell": 1}, "on_each_pair's_order": {"agree": 106, "disagree": 0, "too_close_to_tell": 14}, "mean_difference": 0.0775, "mean_absolute_difference_as_percent_of_the_mean_size": 13.3, "mean_absolute_difference_in_changes_between_members_as_percent_of_their_mean_size": 11.9}}}, {"quantity": "change in the ideal work of separation, in eV for each guest, when the boundary is parted into two free faces, with the guest in its lowest form on or just under either face", "methods_and_checks": ["r²SCAN relaxations, from a learned potential's search, with the other methods as single points on those structures, scaled to their own lattices. They're at 0 K, with one guest in a small periodic cell. In our tests on 14 cases in metals, twice the area moved the lowest segregation energy by 0.04 eV on average (6% of the mean size, and at most 0.20 eV), and the change in the work of separation by 0.05 eV on average (5% of the mean size, and at most 0.39 eV). Harder searches on other potentials found a form over 0.05 eV lower, in the bulk or at the boundary, in none of 40 random cases, and on the faces in 1 of 40. This sort passed its lab check, of the sign of a guest's effect on cohesion in metals. Most of those measurements are loose, and the size of the change is unchecked."], "members": [{"member": "Σ3 (111)[1-10] symmetric tilt boundary", "r²SCAN": -1.01, "PBEsol": -0.89, "RPBE": -0.8}, {"member": "Σ11 (113)[1-10] symmetric tilt boundary", "r²SCAN": -1.14, "PBEsol": -1.0, "RPBE": -0.92}, {"member": "Σ3 (112)[1-10] symmetric tilt boundary", "r²SCAN": -1.01, "PBEsol": -0.88, "RPBE": -0.79}, {"member": "Σ9 (114)[1-10] symmetric tilt boundary", "note": "Relaxed again without the guest, the host of the lowest form on the faces ends in another form, 0.17 eV below the clean parted cell in r²SCAN. The guest's energies there count from that host. If it takes that form only once the guest has gone, they're too high by as much.", "r²SCAN": -0.88, "PBEsol": -0.66, "RPBE": -0.78}, {"member": "Σ9 (111)/(-1-15)[1-10] asymmetric tilt boundary", "r²SCAN": -0.77, "PBEsol": -0.66, "RPBE": -0.58}, {"member": "Σ27 (115)[1-10] symmetric tilt boundary", "r²SCAN": -1.06, "PBEsol": -0.91, "RPBE": -0.83}, {"member": "Σ11 (332)[1-10] symmetric tilt boundary", "r²SCAN": -0.85, "PBEsol": -0.72, "RPBE": -0.64}, {"member": "Σ5 (001) twist boundary", "r²SCAN": -0.76, "PBEsol": -0.57, "RPBE": -0.65}, {"member": "Σ13 (320)[001] symmetric tilt boundary", "r²SCAN": -0.79, "PBEsol": -0.64, "RPBE": -0.59}, {"member": "Σ9 (221)[1-10] symmetric tilt boundary", "r²SCAN": -0.75, "PBEsol": -0.64, "RPBE": -0.59}, {"member": "Σ19 (331)[1-10] symmetric tilt boundary", "note": "In RPBE, at the boundary, there's no value. Another form or spin state lies over 0.05 eV below r²SCAN's lowest there, in that method.", "r²SCAN": -0.89, "PBEsol": -0.78}, {"member": "Σ13 (431)[-111] symmetric tilt boundary", "r²SCAN": -0.71, "PBEsol": -0.59, "RPBE": -0.54}, {"member": "Σ13 (510)[001] symmetric tilt boundary", "r²SCAN": -0.81, "PBEsol": -0.71, "RPBE": -0.64}, {"member": "Σ7 (321)[-111] symmetric tilt boundary", "r²SCAN": -0.62, "PBEsol": -0.51, "RPBE": -0.47}, {"member": "Σ5 (310)[001] symmetric tilt boundary", "r²SCAN": -0.87, "PBEsol": -0.75, "RPBE": -0.7}, {"member": "Σ17 (410)[001] symmetric tilt boundary", "r²SCAN": -0.83, "PBEsol": -0.72, "RPBE": -0.66}, {"member": "Σ5 (210)[001] symmetric tilt boundary", "r²SCAN": -0.7, "PBEsol": -0.57, "RPBE": -0.52}], "agreement": {"margin": 0.05, "all methods": {"on_each_member's_sign": {"agree": 17, "disagree": 0}, "on_each_pair's_order": {"agree": 90, "disagree": 6, "too_close_to_tell": 40}}, "PBEsol against r²SCAN": {"on_each_member's_sign": {"agree": 17, "disagree": 0}, "on_each_pair's_order": {"agree": 101, "disagree": 0, "too_close_to_tell": 35}, "mean_difference": 0.132, "mean_absolute_difference_as_percent_of_the_mean_size": 15.6, "mean_absolute_difference_in_changes_between_members_as_percent_of_their_mean_size": 20.0}, "RPBE against r²SCAN": {"on_each_member's_sign": {"agree": 16, "disagree": 0}, "on_each_pair's_order": {"agree": 83, "disagree": 0, "too_close_to_tell": 37}, "mean_difference": 0.179, "mean_absolute_difference_as_percent_of_the_mean_size": 21.1, "mean_absolute_difference_in_changes_between_members_as_percent_of_their_mean_size": 25.9}}}]}